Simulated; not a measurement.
{"formula": "BeHBr", "space_group": "Cmc2_1", "property": "Bader charges", "method": {"name": "r²SCAN+rVV10, with Bader's analysis of the density", "program": "our DFT code", "known_error": "In our tests on over 100 crystals, our DFT code's and VASP's mean charges of an element differed by 0.01 e in the median, and by about 0.3 e at most, in perchlorates, where our DFT code's match a calculation with all the electrons."}, "notes": ["A Bader charge is not an oxidation state: in a salt it's usually smaller, and in an alloy it also counts how the atoms share the space.", "Our own script averages the atoms' charges, and gives any maximum of the density on a bond between two like atoms of a non-metal or metalloid to those atoms.", "The remaining notes are on the crystal's structure and ground state.", "The gap in r²SCAN+rVV10 is typically 20 to 30% too narrow, by our tests."], "structure": {"cell": {"a": 3.497, "b": 13.547, "c": 4.137}, "sites": [["Be", "4a", 0, 0.0547, 0], ["H", "4a", 0, 0.038, 0.3403], ["Br", "4a", 0, 0.3546, 0.3888]], "relaxed_in": "r²SCAN+rVV10", "starting_structure": "a guess, made by putting other elements into another crystal's structure, and relaxing or resizing it with learned potentials"}, "values": {"mean_charges_e": {"Be": 1.68, "H": -0.86, "Br": -0.82}, "mean_basin_volumes_Å3": {"Be": 2.0, "H": 10.6, "Br": 36.3}}, "ground_state": {"method": "r²SCAN+rVV10", "program": "our DFT code", "energy_above_hull_meV_per_atom": 0, "magnetic_order": "none"}, "run_times": {"this_property": ["Our DFT code, r²SCAN+rVV10 single point with Bader charges (6 atoms, 450 k-points): 13 s on 4 vCPUs (AMD EPYC)."]}}